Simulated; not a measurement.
{"series": "Adsorption of HCl on β-Ga₂O₃(010), beyond DFT", "what_changes": "how the surface is ended", "about": "These values are gathered from the members' own records, and the series may have further members that aren't given here. A pair of members is compared in the methods that have both. The methods disagree on it if two put it in opposite orders, each by more than any stated margin, and it's otherwise too close to tell if one is within that margin. Signs are counted likewise. A percentage is null where the mean size is within the margin. Agreement between methods doesn't show that they're right.", "quantities": [{"quantity": "adsorption energy, in eV", "methods_and_checks": ["Plane-wave PAW DFT, with one adsorbate in a periodic slab's cell. A learned potential proposed the poses, r²SCAN+rVV10 relaxed the best, and the other functionals took its lowest structure, which they relaxed again on metals and left as it was elsewhere, so another form may be lower in them. Each value is for the lowest structure found in which the adsorbate stays whole, counted from the clean slab and the free adsorbate, and is negative for binding. A member that reacted in every start, or in effect in its lowest structure, is missing. Reactions weren't searched for and no barrier was calculated, so a member with no remark on a lower product may be only metastable too. Members can also differ in their cell, as each one's coverage shows, and unlike surfaces in their slab's thickness and in how fully they're ended. The methods beyond DFT are single points on r²SCAN+rVV10's structures. The RPA takes the whole slab and PBEsol's orbitals, and rSE adds renormalised single excitations. A CCSD(T)-corrected value is RPA+rSE's on the slab, or failing that r²SCAN+rVV10's, plus CCSD(T)'s difference from it on a capped cluster."], "members": [{"member": "bare β-Ga₂O₃(010)", "note": "0.7 per nm²; Cl partly bonded to the surface's Ga at 2.72 Å; counted from a metastable form of the clean slab; the search also met a lower product of a reaction, at -2.92 eV in r²SCAN+rVV10; in r²SCAN+rVV10 its class is unchecked against measurements; in RPA+rSE its class is unchecked against measurements", "RPA+rSE": -0.34, "RPA": -0.22, "r²SCAN+rVV10": -0.39, "rev-vdW-DF2": -0.29, "RPBE-D3": -0.21, "HSE06-D3": -0.33, "ωB97M-V": -0.35}, {"member": "fluorinated β-Ga₂O₃(010), with 2.9 terminal F and 8.7 bridging F per nm²", "note": "0.7 per nm²; Cl bonded to the surface's Ga at 2.32 Å, hydrogen-bonded, with 1 Cl–H bond much stretched; counted from a metastable form of the clean slab; in r²SCAN+rVV10 its class is unchecked against measurements; its own record has a doubt; in RPA+rSE its class is unchecked against measurements", "RPA+rSE": -0.79, "RPA": -0.72, "r²SCAN+rVV10": -1.05, "rev-vdW-DF2": -0.88, "RPBE-D3": -0.67, "HSE06-D3": -0.96, "ωB97M-V": -0.87}, {"member": "hydroxylated β-Ga₂O₃(010), with 5.8 terminal OH and 5.8 bridging OH per nm²", "note": "0.7 per nm²; hydrogen-bonded; counted from a metastable form of the clean slab; the search also met a lower product of a reaction, at -1.44 eV in r²SCAN+rVV10; in r²SCAN+rVV10 its class is unchecked against measurements; in RPA+rSE its class is unchecked against measurements", "RPA+rSE": -0.39, "RPA": -0.31, "r²SCAN+rVV10": -0.54, "rev-vdW-DF2": -0.48, "RPBE-D3": -0.48, "HSE06-D3": -0.53, "ωB97M-V": -0.41}], "agreement": {"margin": 0.05, "all methods": {"on_each_member's_sign": {"agree": 3, "disagree": 0}, "on_each_pair's_order": {"agree": 2, "disagree": 0, "too_close_to_tell": 1}}, "RPA against RPA+rSE": {"on_each_member's_sign": {"agree": 3, "disagree": 0}, "on_each_pair's_order": {"agree": 2, "disagree": 0, "too_close_to_tell": 1}, "mean_difference": 0.09, "mean_absolute_difference_as_percent_of_the_mean_size": 17.8, "mean_absolute_difference_in_changes_between_members_as_percent_of_their_mean_size": 11.1}, "r²SCAN+rVV10 against RPA+rSE": {"on_each_member's_sign": {"agree": 3, "disagree": 0}, "on_each_pair's_order": {"agree": 2, "disagree": 0, "too_close_to_tell": 1}, "mean_difference": -0.153, "mean_absolute_difference_as_percent_of_the_mean_size": 30.3, "mean_absolute_difference_in_changes_between_members_as_percent_of_their_mean_size": 46.7}, "rev-vdW-DF2 against RPA+rSE": {"on_each_member's_sign": {"agree": 3, "disagree": 0}, "on_each_pair's_order": {"agree": 2, "disagree": 0, "too_close_to_tell": 1}, "mean_difference": -0.0433, "mean_absolute_difference_as_percent_of_the_mean_size": 15.1, "mean_absolute_difference_in_changes_between_members_as_percent_of_their_mean_size": 31.1}, "RPBE-D3 against RPA+rSE": {"on_each_member's_sign": {"agree": 3, "disagree": 0}, "on_each_pair's_order": {"agree": 2, "disagree": 0, "too_close_to_tell": 1}, "mean_difference": 0.0533, "mean_absolute_difference_as_percent_of_the_mean_size": 22.4, "mean_absolute_difference_in_changes_between_members_as_percent_of_their_mean_size": 48.9}, "HSE06-D3 against RPA+rSE": {"on_each_member's_sign": {"agree": 3, "disagree": 0}, "on_each_pair's_order": {"agree": 2, "disagree": 0, "too_close_to_tell": 1}, "mean_difference": -0.1, "mean_absolute_difference_as_percent_of_the_mean_size": 21.1, "mean_absolute_difference_in_changes_between_members_as_percent_of_their_mean_size": 40.0}, "ωB97M-V against RPA+rSE": {"on_each_member's_sign": {"agree": 3, "disagree": 0}, "on_each_pair's_order": {"agree": 2, "disagree": 0, "too_close_to_tell": 1}, "mean_difference": -0.0367, "mean_absolute_difference_as_percent_of_the_mean_size": 7.2, "mean_absolute_difference_in_changes_between_members_as_percent_of_their_mean_size": 15.6}}}]}